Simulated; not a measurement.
{"property": "energy of slip along a plane", "host": "WSi2", "host_structure": "C11b", "slip": "slip by [1 0 0] on (0 1 1)", "condition": "−3% of normal strain", "series": ["The slip by [1 0 0] on (0 1 1) in C11b WSi2, by normal strain"], "definition": "It's the generalised stacking-fault energy: the excess over the perfect crystal, for each unit of area, as the crystal above a plane slips on that below. Its highest value is the unstable fault energy, and isn't a dislocation's Peierls barrier. On the straight path the atoms and the cell relax only along the normal. Its second half mirrors its first. On the free path they also relax sideways, at right angles to the vector. No atom relaxes along the vector, and the plane keeps its smallest cell, so a lower route may exist. Where the plane has unlike gaps between its layers of atoms, the curve is for one of them, which the structure shows. The strain lies along the normal, with the plane's lattice held. Every functional's energy is at r²SCAN's constant normal stress, and counts the work done against that, which is most of the strain's effect, so their agreement on it says little.", "method": "r²SCAN, with plane waves and PAW, in a leaning periodic cell of 24 atoms with no vacuum, and one slip plane in its 23 Å. The learned potential PET-MAD mapped 121 shifts, up to 1.1 Å to either side of the straight path, in the unstrained neutral crystal, in each of 2 gaps between atomic planes, and chose the gap. Its lowest route gave the free path's starts. The plane waves faded out smoothly about a cutoff of 330 eV, with Gaussian smearing of 0.2 eV, and energies are taken to zero width. It was relaxed on 10×7×1 k-points, and its energy is on 17×13×2 (generalised). The DFT code's search for lower electronic states ran on each final structure, and included magnetic ones. PBEsol, RPBE and LDA repeated the highest points as single points on r²SCAN's structures, at 330, 330 and 330 eV. The structures were scaled by 0.999 for PBEsol, 1.011 for RPBE and 0.993 for LDA, which brings the pure host to that functional's own volume. There is no spin–orbit coupling, and no vibration or temperature. Neighbours are listed out to 3.15 Å, or to 1.22 times the nearest one's distance if that is more.", "known_errors": "The energy of slip hasn't been checked against measurements. Cells half as long again moved six curves' tops by 0.3% on average. A search on a wider grid, with about four times the points, found no lower unbroken path for any of 20 curves drawn at random. The effect of strain or of carriers hasn't been checked against measurements.", "geometry_r2SCAN": {"vector_in_the_printed_cells_ang": [-3.211, 0.0, 0.0], "its_length_ang": 3.211, "gap_between_the_atomic_planes_ang": 0.96}, "straight_path": {"highest_energy_mJ_per_m2": {"r2SCAN": 2660, "PBEsol": 2706, "RPBE": 2451, "LDA": 2696}, "agreement": "The methods agree on the sign. They span 255, or 10% of their mean size.", "its_share_of_the_vector": 0.5, "steepest_slope_r2SCAN_GPa": 27.55, "curve_r2SCAN": {"share_of_the_vector": [0.083, 0.167, 0.25, 0.333, 0.417, 0.5], "energy_mJ_per_m2": [347, 1054, 1717, 2235, 2555, 2660], "restoring_stress_GPa": [23.12, 27.03, 21.98, 15.24, 7.86, 0.0], "expansion_along_the_normal_ang": [0.03, 0.1, 0.17, 0.23, 0.29, 0.31], "shortest_distance_across_the_plane_ang": ["W–Si 2.46", "Si–W 2.44", "Si–Si 2.43", "Si–Si 2.42", "Si–Si 2.41", "Si–Si 2.41"]}, "at_the_highest_point_r2SCAN": {"on_the_coarser_mesh_mJ_per_m2": 2649, "nearest_inequivalent_atoms": [{"element": "Si", "height_ang": -5.43, "neighbours_ang": "3 Si at 2.575, 2 W at 2.578, 3 W at 2.593, 2 Si at 2.616, 1 Si at 3.129, 1 Si at 3.138", "bader_charge_e": -0.02}, {"element": "W", "height_ang": -4.49, "neighbours_ang": "2 Si at 2.557, 3 Si at 2.590, 2 Si at 2.594, 3 Si at 2.605, 1 W at 3.082, 1 W at 3.124", "bader_charge_e": 0.05}, {"element": "Si", "height_ang": -3.51, "neighbours_ang": "2 W at 2.521, 3 Si at 2.577, 3 W at 2.605, 2 Si at 2.621, 1 Si at 2.986, 1 Si at 3.126", "bader_charge_e": 0.02}, {"element": "Si", "height_ang": -2.54, "neighbours_ang": "2 Si at 2.455, 3 W at 2.572, 1 Si at 2.578, 2 W at 2.589, 2 Si at 2.621, 1 Si at 3.138", "bader_charge_e": 0.0}, {"element": "W", "height_ang": -1.66, "neighbours_ang": "1 Si at 2.513, 2 Si at 2.521, 4 Si at 2.568, 2 Si at 2.573, 1 W at 3.082", "bader_charge_e": 0.09}, {"element": "Si", "height_ang": -0.79, "neighbours_ang": "1 Si at 2.414, 2 Si at 2.455, 1 W at 2.513, 3 W at 2.567, 1 Si at 2.986", "bader_charge_e": -0.14}], "cell_ang": [[3.211, 0.0, 0.0], [1.606, 4.219, 0.0], [-1.606, -1.338, 23.351]], "atoms_ang": ["Si 1.606 0.583 0.513", "W 1.606 2.997 1.471", "Si 3.211 1.192 2.434", "Si 3.211 3.581 3.397", "W 1.606 1.775 4.346", "Si 0.000 -0.030 5.319", "Si 3.211 2.358 6.277", "W 1.606 0.553 7.221", "Si 1.606 2.967 8.197", "Si 3.211 1.136 9.167", "W 3.211 3.550 10.050", "Si 1.606 1.745 10.921", "Si 1.606 -0.086 12.495", "W 1.606 2.328 13.366", "Si 0.000 0.523 14.249", "Si 3.211 2.911 15.219", "W 1.606 1.106 16.195", "Si 0.000 -0.699 17.139", "Si 0.000 1.689 18.097", "W 1.606 -0.116 19.070", "Si 1.606 2.298 20.019", "Si 0.000 0.467 20.982", "W 3.211 2.881 21.945", "Si 1.606 1.076 22.903"]}}, "free_path": "It leapt 1.7 Å sideways between two points, past a ridge that wasn't calculated, so it gives no barrier.", "perfect_crystal_r2SCAN": {"space_group": "I4/mmm (139)", "unstrained_cell_to_which_the_indices_refer": {"a_ang": 3.211, "b_ang": 3.211, "c_ang": 7.804, "alpha": 90.0, "beta": 90.0, "gamma": 90.0}, "bulk_modulus_at_fixed_shape_and_sites_GPa": 237, "stress_xx_yy_zz_GPa_tension_positive": [-4.0, -3.0, -15.6], "atoms": [{"element": "Si", "neighbours_ang": "2 W at 2.570, 3 Si at 2.575, 3 W at 2.599, 2 Si at 2.617, 2 Si at 3.129", "bader_charge_e": -0.02}, {"element": "W", "neighbours_ang": "4 Si at 2.570, 6 Si at 2.599, 2 W at 3.129", "bader_charge_e": 0.04}]}, "run_times": ["r²SCAN relaxation of the perfect crystal, in the DFT code (3 atoms): 45 s on 8 vCPUs (AMD EPYC).", "a search of paths of slip on the learned potential PET-MAD (12 atoms): 66 s on 16 vCPUs (AMD EPYC).", "r²SCAN single points of the perfect crystal, in the DFT code (24 atoms): 199 s on 8 vCPUs (Intel Xeon).", "r²SCAN relaxations and single points along a slip, in the DFT code, 3 runs (24 atoms): 322 to 3,716 s each on 16 vCPUs (AMD EPYC, Intel Xeon).", "PBEsol search for the perfect crystal's volume, in the DFT code (3 atoms): 11 s on 8 vCPUs (AMD EPYC).", "PBEsol single points on r²SCAN's structures, in the DFT code (24 atoms): 158 s on 16 vCPUs (AMD EPYC).", "RPBE search for the perfect crystal's volume, in the DFT code (3 atoms): 21 s on 8 vCPUs (AMD EPYC).", "RPBE single points on r²SCAN's structures, in the DFT code (24 atoms): 268 s on 16 vCPUs (Intel Xeon).", "LDA search for the perfect crystal's volume, in the DFT code (3 atoms): 15 s on 8 vCPUs (AMD EPYC).", "LDA single points on r²SCAN's structures, in the DFT code (24 atoms): 327 s on 16 vCPUs (Intel Xeon)."]}